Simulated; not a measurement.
{"subject": "Diffusion of Sb along the coincidence interface of Ru(0001) with Ti-terminated TiN(111)", "series": ["Solutes and the host's own atoms diffusing along the coincidence interface of Ru(0001) with Ti-terminated TiN(111), in which the moving element changes", "Diffusion of Sb along interfaces of Ru (hcp), in which the liner or cap changes"], "method": "Plane-wave PAW r²SCAN, at a cutoff of 510 eV, with no spin–orbit coupling, zero-point energy, tunnelling or entropy. The periodic cell has 187 sites and one defect, 10.8 Å from its images. Its size is fixed, as are the atoms at its second interface, 12.9 Å away through the Ru and 9.5 Å on the other side. The perfect crystal's cell has 96 sites, and meshes that are about as dense. A learned potential proposed the defect's forms and the hops between them, some of several atoms at once, from 4.5 Å into the Ru, where heights are negative, to 1.0 Å beyond the interface. The guest wasn't tried on the sites of the TiN or inside that, where it may lie lower. An optimiser of ours then relaxed on r²SCAN's forces the forms that might be lowest, and the forms and saddles of the lowest routes, aiming at 0.03 eV/Å, on 4 k-points and with a Gaussian smearing of 0.25 eV. Those runs had no spin. It passed by those of the host's hops that the potential, corrected by the case's DFT results, put about 0.3 eV or more under their route's top. Hops in which atoms pass from site to site in a ring round the cell were left out. Each relaxed hop was traced from end to end, in steps that move no atom by more than about 1 Å, so a short one may have no points but its ends and its top. No frequencies were calculated. Each energy is a single point on 25 k-points, with a search for lower electronic states, extrapolated from a smearing of 0.15 eV. There the program solves a few k-points and interpolates to the rest, and the search's trials take a coarser mesh. The other methods are such single points on r²SCAN's deciding structures, on 25 k-points, scaled to their own volume of Ru: PBEsol (480 eV, lengths × 0.9954) and RPBE (480 eV, lengths × 1.0116). Lengths, charges and moments are r²SCAN's. A route is a chain of hops that carries Sb on without end, at least partly along the named direction, and its migration barrier is its highest point over that defect's lowest form. A guest and its vacancy or extra atom travel together, within about half the cell's width, so routes on which they part are left out. Each activation energy counts from the lowest state in its own cell, so where the interface binds the mover it can have a higher one than the crystal and still carry more. An activation energy adds the cost of forming that defect from the lowest state of Sb in the same cell, with the host's atoms taken from or given to the perfect crystal.", "known_errors": "In random cases without a gap, a second search, twice as hard and on another potential, changed the easiest direction's value by 0.03 eV on average (2% of the mean value), and by over 0.1 eV in 4 of 32, and the other direction's by 0.02 eV on average (1% of the mean value), and by over 0.1 eV in 3 of 32. In tests, mostly of metals' grain boundaries, a new search in a cell of about twice the area changed the easiest direction's value by 0.15 eV on average (8% of the mean value), and by over 0.1 eV in 7 of 12, and the other direction's by 0.13 eV on average (6% of the mean value), and by over 0.1 eV in 3 of 11. One ordered boundary or interface at 0 K isn't a real one, which is more disordered and has many routes.", "lab_check": "This sort missed its lab check, of activation energies along wires' interfaces. Differences between liners or caps were off by 0.39 eV, or 128% of their measured size. Real liners and caps are often amorphous, and ours are crystals.", "clean_interface": {"method": "r²SCAN", "surface_cells_of_wire_and_partner": [16, 13], "angle_between_their_shortest_lattice_vectors_deg": 13.9, "wire_strain_percent": 0, "partner_principal_strains_percent": [0.3, 0.3], "wire_thickness_A": 12.9, "partner_thickness_A": 9.5, "wire_atoms_in_a_full_layer": 16, "wire_atoms_added_at_the_interface": 0, "wires_outer_layers": [{"atoms": 16, "spacing_from_the_partners_first_layer_A": 2.24}], "pairs_across_the_interface": {"Ru-N": {"shortest_A": 3.45}, "Ru-Ti": {"shortest_A": 2.41, "within_3.67_A": {"pairs_per_nm2": 53.3, "mean_A": 2.99}}}, "work_of_separation_J_m2": 5.19, "work_of_parting_one_layer_within_the_wire_J_m2": 4.95, "found_by": "learned potentials' searches over translations and the number of the wire's atoms, with the lowest forms relaxed in r²SCAN. The orientation and termination were chosen, and the interface was kept sharp."}, "in_the_perfect_crystal": [{"defect": "Sb on a site", "searched": {"PET-MAD": {"starts": 5, "forms": 1}, "r²SCAN": {"forms": 1}}, "forms": [{"form": "A", "Sb": {"neighbours_A": {"Ru": [2.71, 2.71, 2.71, 2.71, 2.71, 2.71, 2.76, 2.76, 2.76, 2.76, 2.77, 2.77]}, "next_atom_beyond_those_A": 3.78, "Voronoi_volume_A3": 14.5, "from_the_nearest_Ru_site_A": 0.0, "Bader_charge_e": 0.44}, "over_the_lowest_form_eV": {"r²SCAN": 0.0}}], "lowest_form_over_the_lowest_state_of_Sb_here_eV": {"r²SCAN": 0.0, "PBEsol": 0.0, "RPBE": 0.0}}, {"defect": "Sb in place of Ru, with one Ru vacancy", "searched": {"PET-MAD": {"starts": 40, "forms": 9, "paths": 30}, "r²SCAN": {"forms": 3, "paths": 3, "further_tops_looked_at": 2}}, "forms": [{"form": "A", "Sb": {"neighbours_A": {"Ru": [2.65, 2.65, 2.68, 2.69, 2.76, 2.76, 2.77, 2.81, 2.81, 2.83, 2.84]}, "next_atom_beyond_those_A": 3.68, "Voronoi_volume_A3": 16.0, "from_the_nearest_Ru_site_A": 0.16, "Bader_charge_e": 0.4}, "emptiest_Ru_site_before_it_was_emptied": {"neighbours_A": {"Ru": [2.64, 2.64, 2.64, 2.64, 2.64, 2.64, 2.7, 2.7, 2.7, 2.7, 2.7, 2.7]}, "next_atom_beyond_those_A": 3.78, "Voronoi_volume_A3": 13.5}, "nearest_atom_to_that_site_now_A": 2.48, "Sb_to_that_A": 2.48, "over_the_lowest_form_eV": {"r²SCAN": 0.0}}, {"form": "B", "Sb": {"neighbours_A": {"Ru": [2.67, 2.67, 2.7, 2.71, 2.71, 2.73, 2.76, 2.76, 2.81, 2.83, 2.9]}, "next_atom_beyond_those_A": 3.68, "Voronoi_volume_A3": 15.9, "from_the_nearest_Ru_site_A": 0.13, "Bader_charge_e": 0.38}, "emptiest_Ru_site_before_it_was_emptied": {"neighbours_A": {"Ru": [2.64, 2.64, 2.64, 2.64, 2.64, 2.64, 2.7, 2.7, 2.7, 2.7, 2.7, 2.7]}, "next_atom_beyond_those_A": 3.78, "Voronoi_volume_A3": 13.5}, "nearest_atom_to_that_site_now_A": 2.57, "Sb_to_that_A": 2.57, "over_the_lowest_form_eV": {"r²SCAN": 0.11}}, {"form": "C", "Sb": {"neighbours_A": {"Ru": [2.71, 2.71, 2.71, 2.71, 2.71, 2.71, 2.76, 2.76, 2.76, 2.76, 2.78, 2.78]}, "next_atom_beyond_those_A": 3.78, "Voronoi_volume_A3": 14.5, "from_the_nearest_Ru_site_A": 0.0, "Bader_charge_e": 0.44}, "emptiest_Ru_site_before_it_was_emptied": {"neighbours_A": {"Ru": [2.64, 2.64, 2.64, 2.64, 2.64, 2.64, 2.7, 2.7, 2.7, 2.7, 2.7, 2.7]}, "next_atom_beyond_those_A": 3.78, "Voronoi_volume_A3": 13.5}, "nearest_atom_to_that_site_now_A": 2.61, "Sb_to_that_A": 4.68, "over_the_lowest_form_eV": {"r²SCAN": 0.66}}], "lowest_form_over_the_lowest_state_of_Sb_here_eV": {"r²SCAN": 2.16, "PBEsol": 2.36, "RPBE": 2.03}, "main_hops": [{"hop": 1, "between_forms": ["B", "B"], "atoms_that_move_A": [["Sb", 2.44]], "Sb_at_the_top": {"neighbours_A": {"Ru": [2.44, 2.5, 2.5, 2.59, 2.9, 2.9, 2.9, 2.91]}, "next_atom_beyond_those_A": 3.49, "Voronoi_volume_A3": 17.7, "Bader_charge_e": 0.51}, "top_over_its_two_ends_eV": {"r²SCAN": [0.94, 0.94]}, "top_over_the_lowest_form_eV": {"r²SCAN": 1.05}}, {"hop": 2, "between_forms": ["B", "B"], "atoms_that_move_A": [["Ru", 2.79]], "Ru_at_the_top": {"neighbours_A": {"Ru": [2.37, 2.49, 2.49, 2.79, 2.79, 2.8, 2.8], "Sb": [2.62]}, "next_atom_beyond_those_A": 3.44, "Voronoi_volume_A3": 17.0, "Bader_charge_e": 0.0}, "top_over_its_two_ends_eV": {"r²SCAN": [2.44, 2.44]}, "top_over_the_lowest_form_eV": {"r²SCAN": 2.55}}, {"hop": 3, "between_forms": ["B", "C"], "atoms_that_move_A": [["Ru", 2.61]], "Ru_at_the_top": {"neighbours_A": {"Ru": [2.38, 2.44, 2.44, 2.56, 2.78, 2.78, 2.85, 2.85]}, "next_atom_beyond_those_A": 3.39, "Voronoi_volume_A3": 16.8, "Bader_charge_e": 0.08}, "top_over_its_two_ends_eV": {"r²SCAN": [2.47, 1.92]}, "top_over_the_lowest_form_eV": {"r²SCAN": 2.58}}], "lowest_route_in_any_direction": {"hops_in_a_repeat": 5, "repeat_A": 2.7, "highest_hop": 3, "migration_barrier_eV": {"r²SCAN": 2.58, "PBEsol": 2.65, "RPBE": 2.37}}}, {"defect": "Sb as an interstitial, or on a site beside an interstitial Ru atom", "not_calculated": "The learned potential put this defect's forms, and any routes that it found, over 1 eV above another's."}], "at_the_interface": [{"defect": "Sb on a site", "searched": {"PET-MAD": {"starts": 28, "forms": 12}, "r²SCAN": {"forms": 5}}, "forms": [{"form": "A", "Sb": {"height_A": -1.1, "neighbours_A": {"Ru": [2.7, 2.72, 2.72, 2.75, 2.76, 2.79, 2.79, 2.82, 2.88], "Ti": [2.78, 2.79, 3.04]}, "next_atom_beyond_those_A": 3.66, "Voronoi_volume_A3": 15.4, "from_the_nearest_Ru_site_A": 0.04, "Bader_charge_e": -0.15}, "over_the_lowest_form_eV": {"r²SCAN": 0.0}}], "lowest_form_over_the_lowest_state_of_Sb_here_eV": {"r²SCAN": 0.0, "PBEsol": 0.0, "RPBE": 0.0}}, {"defect": "Sb in place of Ru, with one Ru vacancy", "searched": {"PET-MAD": {"starts": 292, "forms": 263, "paths": 483}, "r²SCAN": {"forms": 16, "paths": 10, "further_tops_looked_at": 10}}, "forms": [{"form": "A", "Sb": {"height_A": -1.12, "neighbours_A": {"Ru": [2.65, 2.66, 2.7, 2.7, 2.76, 2.84, 2.99, 2.99], "Ti": [2.67, 2.89]}, "next_atom_beyond_those_A": 3.36, "Voronoi_volume_A3": 16.8, "from_the_nearest_Ru_site_A": 0.23, "Bader_charge_e": -0.18}, "emptiest_Ru_site_before_it_was_emptied": {"height_A": -1.21, "neighbours_A": {"Ti": [2.41], "Ru": [2.59, 2.59, 2.63, 2.67, 2.67, 2.68, 2.68, 2.69, 2.75]}, "next_atom_beyond_those_A": 3.48, "Voronoi_volume_A3": 14.1}, "nearest_atom_to_that_site_now_A": 2.22, "Sb_to_that_A": 2.44, "over_the_lowest_form_eV": {"r²SCAN": 0.0}}, {"form": "B", "Sb": {"height_A": -1.13, "neighbours_A": {"Ti": [2.63, 3.03, 3.26], "Ru": [2.64, 2.69, 2.71, 2.75, 2.78, 2.82, 2.88, 2.94]}, "next_atom_beyond_those_A": 3.61, "Voronoi_volume_A3": 16.9, "from_the_nearest_Ru_site_A": 0.18, "Bader_charge_e": -0.15}, "emptiest_Ru_site_before_it_was_emptied": {"height_A": -1.21, "neighbours_A": {"Ti": [2.41], "Ru": [2.59, 2.59, 2.63, 2.67, 2.67, 2.68, 2.68, 2.69, 2.75]}, "next_atom_beyond_those_A": 3.48, "Voronoi_volume_A3": 14.1}, "nearest_atom_to_that_site_now_A": 2.23, "Sb_to_that_A": 2.51, "over_the_lowest_form_eV": {"r²SCAN": 0.1}}, {"form": "C", "Sb": {"height_A": -1.14, "neighbours_A": {"Ti": [2.62, 3.12, 3.17], "Ru": [2.64, 2.72, 2.72, 2.74, 2.75, 2.76, 2.78, 2.84]}, "next_atom_beyond_those_A": 3.69, "Voronoi_volume_A3": 16.3, "from_the_nearest_Ru_site_A": 0.04, "Bader_charge_e": -0.14}, "emptiest_Ru_site_before_it_was_emptied": {"height_A": -1.1, "neighbours_A": {"Ti": [2.55, 2.86], "Ru": [2.64, 2.65, 2.65, 2.66, 2.67, 2.68, 2.73, 2.73, 2.79]}, "next_atom_beyond_those_A": 3.27, "Voronoi_volume_A3": 14.3}, "nearest_atom_to_that_site_now_A": 2.45, "Sb_to_that_A": 2.79, "over_the_lowest_form_eV": {"r²SCAN": 0.82}}, {"form": "D", "Sb": {"height_A": -1.11, "neighbours_A": {"Ru": [2.69, 2.7, 2.72, 2.74, 2.75, 2.78, 2.86, 2.92], "Ti": [2.75, 2.8, 3.09]}, "next_atom_beyond_those_A": 3.66, "Voronoi_volume_A3": 16.7, "from_the_nearest_Ru_site_A": 0.07, "Bader_charge_e": -0.21}, "emptiest_Ru_site_before_it_was_emptied": {"height_A": -1.08, "neighbours_A": {"Ru": [2.64, 2.65, 2.68, 2.68, 2.7, 2.7, 2.72, 2.74, 2.8], "Ti": [2.68, 2.7, 3.03]}, "next_atom_beyond_those_A": 3.63, "Voronoi_volume_A3": 14.2}, "nearest_atom_to_that_site_now_A": 2.63, "Sb_to_that_A": 2.64, "over_the_lowest_form_eV": {"r²SCAN": 0.82}}, {"form": "E", "Sb": {"height_A": -1.1, "neighbours_A": {"Ru": [2.68, 2.69, 2.73, 2.76, 2.77, 2.81, 2.83, 3.04], "Ti": [2.76, 2.84, 2.99]}, "next_atom_beyond_those_A": 3.65, "Voronoi_volume_A3": 16.9, "from_the_nearest_Ru_site_A": 0.13, "Bader_charge_e": -0.23}, "emptiest_Ru_site_before_it_was_emptied": {"height_A": -1.08, "neighbours_A": {"Ru": [2.64, 2.65, 2.68, 2.68, 2.7, 2.7, 2.72, 2.74, 2.8], "Ti": [2.68, 2.7, 3.03]}, "next_atom_beyond_those_A": 3.63, "Voronoi_volume_A3": 14.2}, "nearest_atom_to_that_site_now_A": 2.59, "Sb_to_that_A": 2.59, "over_the_lowest_form_eV": {"r²SCAN": 0.84}}, {"form": "F", "Sb": {"height_A": -1.12, "neighbours_A": {"Ru": [2.62, 2.72, 2.75, 2.76, 2.76, 2.77, 2.81, 2.95], "Ti": [2.64, 3.06, 3.14]}, "next_atom_beyond_those_A": 3.68, "Voronoi_volume_A3": 16.9, "from_the_nearest_Ru_site_A": 0.12, "Bader_charge_e": -0.17}, "emptiest_Ru_site_before_it_was_emptied": {"height_A": -1.08, "neighbours_A": {"Ru": [2.64, 2.65, 2.68, 2.68, 2.7, 2.7, 2.72, 2.74, 2.8], "Ti": [2.68, 2.7, 3.03]}, "next_atom_beyond_those_A": 3.63, "Voronoi_volume_A3": 14.2}, "nearest_atom_to_that_site_now_A": 2.6, "Sb_to_that_A": 2.68, "over_the_lowest_form_eV": {"r²SCAN": 1.05}}], "lowest_form_over_the_lowest_state_of_Sb_here_eV": {"r²SCAN": 1.31, "PBEsol": 1.43, "RPBE": 1.22}, "main_hops": [{"hop": 1, "between_forms": ["E", "D"], "atoms_that_move_A": [["Sb", 2.53]], "Sb_at_the_top": {"height_A": -1.07, "neighbours_A": {"Ru": [2.49, 2.53, 2.64, 2.86, 2.94], "Ti": [2.61, 3.0]}, "next_atom_beyond_those_A": 3.15, "Voronoi_volume_A3": 18.9, "Bader_charge_e": -0.1}, "top_over_its_two_ends_eV": {"r²SCAN": [0.94, 0.96]}, "top_over_the_lowest_form_eV": {"r²SCAN": 1.78}}, {"hop": 2, "between_forms": ["one that isn't listed", "one that isn't listed"], "atoms_that_move_A": [["Ru", 2.9]], "Ru_at_the_top": {"height_A": -0.86, "neighbours_A": {"Ru": [2.45, 2.59], "Ti": [2.47, 2.52], "Sb": [2.58]}, "next_atom_beyond_those_A": 3.05, "Voronoi_volume_A3": 17.8, "Bader_charge_e": -0.77}, "top_over_the_lowest_form_eV": {"r²SCAN": 2.38}}, {"hop": 3, "between_forms": ["one that isn't listed", "E"], "atoms_that_move_A": [["Ru", 2.76]], "Ru_at_the_top": {"height_A": -0.96, "neighbours_A": {"Ti": [2.38], "Ru": [2.46, 2.51, 2.55]}, "next_atom_beyond_those_A": 2.83, "Voronoi_volume_A3": 17.5, "Bader_charge_e": -0.62}, "top_over_the_lowest_form_eV": {"r²SCAN": 2.39}}, {"hop": 4, "between_forms": ["one that isn't listed", "D"], "atoms_that_move_A": [["Ru", 2.61]], "Ru_at_the_top": {"height_A": -0.89, "neighbours_A": {"Ru": [2.49, 2.51, 2.56], "Ti": [2.55, 2.55]}, "next_atom_beyond_those_A": 2.83, "Voronoi_volume_A3": 17.6, "Bader_charge_e": -0.64}, "top_over_the_lowest_form_eV": {"r²SCAN": 2.4}}, {"hop": 5, "between_forms": ["C", "F"], "atoms_that_move_A": [["Ru", 2.59]], "Ru_at_the_top": {"height_A": -0.92, "neighbours_A": {"Ru": [2.52, 2.57], "Ti": [2.57, 2.59], "Sb": [2.67]}, "next_atom_beyond_those_A": 3.05, "Voronoi_volume_A3": 18.1, "Bader_charge_e": -0.73}, "top_over_its_two_ends_eV": {"r²SCAN": [1.62, 1.39]}, "top_over_the_lowest_form_eV": {"r²SCAN": 2.44}}], "lowest_route_along_[2-1-10]": {"hops_in_a_repeat": 29, "repeat_A": {"[2-1-10]": 5.41, "[01-10]": 9.37}, "highest_hop": 5, "migration_barrier_eV": {"r²SCAN": 2.44, "PBEsol": 2.53, "RPBE": 2.26}}, "lowest_route_along_[01-10]": {"hops_in_a_repeat": 29, "repeat_A": {"[2-1-10]": 5.41, "[01-10]": 9.37}, "highest_hop": 5, "migration_barrier_eV": {"r²SCAN": 2.44, "PBEsol": 2.53, "RPBE": 2.26}}}, {"defect": "Sb as an interstitial, or on a site beside an interstitial Ru atom", "not_calculated": "The learned potential put this defect's forms, and any routes that it found, over 1 eV above another's."}], "result": {"in the perfect crystal": {"carried_in_r²SCAN_by": "Sb in place of Ru, with one Ru vacancy", "activation_energy_eV": {"r²SCAN": 4.74, "PBEsol": 5.01, "RPBE": 4.4}}, "along [2-1-10]": {"carried_in_r²SCAN_by": "Sb in place of Ru, with one Ru vacancy", "activation_energy_eV": {"r²SCAN": 3.74, "PBEsol": 3.96, "RPBE": 3.48}}, "along [01-10]": {"carried_in_r²SCAN_by": "Sb in place of Ru, with one Ru vacancy", "activation_energy_eV": {"r²SCAN": 3.74, "PBEsol": 3.96, "RPBE": 3.48}}, "segregation_energy_eV_negative_if_bound": {"r²SCAN": -0.87, "PBEsol": -0.96, "RPBE": -0.83}, "easiest_top_over_the_lowest_state_in_the_perfect_crystal_eV": {"r²SCAN": 2.87, "PBEsol": 2.99, "RPBE": 2.65}, "easiest_direction_less_the_perfect_crystal_eV": {"r²SCAN": -0.99, "PBEsol": -1.06, "RPBE": -0.92}, "agreement": "The methods agree on the sign. In r²SCAN, PBEsol and RPBE the activation energy is lower along the interface. They span 0.14 eV, or 13% of the largest.", "with_the_segregation_energy_counted": {"about": "That difference plus the segregation energy is the change in the activation energy of the flux of Sb, while it's dilute and in equilibrium with the perfect crystal. A strongly bound one soon fills its sites, and then gains less.", "easiest_direction_less_the_perfect_crystal_eV": {"r²SCAN": -1.86, "PBEsol": -2.02, "RPBE": -1.75}, "agreement": "The methods agree on the sign. In r²SCAN, PBEsol and RPBE that flux has a lower activation energy along the interface. They span 0.27 eV, or 13% of the largest."}, "log10_rates": {"about": "The common logarithm of (kT/h) exp(−E/kT), per second, with that activation energy as E. The prefactor is assumed, and entropies and correlation are left out, so it may be off by a few powers of ten.", "at_100_C": {"easiest direction": {"r²SCAN": -37.6, "PBEsol": -40.6, "RPBE": -34.1, "spread": 6.5}, "perfect crystal": {"r²SCAN": -51.1, "PBEsol": -54.8, "RPBE": -46.5, "spread": 8.3}}, "at_400_C": {"easiest direction": {"r²SCAN": -14.9, "PBEsol": -16.5, "RPBE": -12.9, "spread": 3.6}, "perfect crystal": {"r²SCAN": -22.3, "PBEsol": -24.4, "RPBE": -19.8, "spread": 4.6}}}}, "structures": {"of": "Sb in place of Ru, with one Ru vacancy, at the interface, relaxed in r²SCAN", "cell_A": [[10.8172, 0.0, 0.0], [-5.4086, 9.368, 0.0], [5.4086, -3.1227, 22.3658]], "interface_at_z_A": 11.18, "symbols": "N N N N N N N N N N N N N Ti Ti Ti Ti Ti Ti Ti Ti Ti Ti Ti Ti Ti Ru Ru Ru Ru Ru Ru Ru Ru Ru Ru Ru Ru Ru Ru Ru Ru Ti Ti Ti Ti Ti Ti Ti Ti Ti Ti Ti Ti Ti N N N N N N N N N N N N N Ti Ti Ti Ti Ti Ti Ti Ti Ti Ti Ti Ti Ti N N N N N N N N N N N N N Ti Ti Ti Ti Ti Ti Ti Ti Ti Ti Ti Ti Ti Ru Ru Ru Ru Ru Ru Ru Ru Ru Ru Ru Ru Ru Ru Ru Ru Ru Ru Ru Ru Ru Ru Ru Ru Ru Ru Ru Ru Ru Ru Ru Ru Ru Ru Ru Ru Ru Ru Ru Ru Ru Ru Ru Ru Ru Ru Ru Ru Ru Ru Ru Ru Ru Ru Ru Ru Ru Ru Ru Ru Ru Ru Ru Ru Ru Ru Ru Ru Ru Ru Ru Ru Ru Ru Ru Ru Ru Ru Sb", "lowest_form_A": [[9.99, 3.34, 18.35], [12.06, 1.21, 18.32], [2.09, 4.08, 18.36], [14.12, -0.96, 18.36], [4.12, 1.94, 18.35], [5.0, 4.84, 18.37], [0.02, 6.22, 18.4], [6.19, -0.24, 18.4], [7.04, 2.65, 18.37], [7.91, 5.51, 18.37], [8.33, -2.35, 18.4], [9.15, 0.51, 18.36], [11.24, -1.65, 18.35], [8.7, 2.21, 19.55], [10.82, 0.04, 19.5], [11.66, 2.86, 19.5], [12.87, -2.19, 19.55], [2.87, 0.72, 19.5], [3.78, 3.61, 19.55], [9.57, 5.0, 19.54], [4.91, -1.5, 19.53], [5.77, 1.47, 19.54], [6.65, 4.33, 19.54], [1.76, 5.74, 19.53], [7.88, -0.61, 19.53], [4.61, 6.52, 19.54], [1.18, 5.91, 21.86], [5.34, -1.08, 21.86], [3.97, 1.2, 21.75], [2.53, 3.52, 21.76], [3.86, 5.81, 21.76], [8.02, -1.2, 21.86], [6.76, 1.18, 21.76], [5.32, 3.51, 21.74], [6.6, 5.89, 21.74], [10.68, -1.15, 21.75], [9.41, 1.17, 21.76], [8.02, 3.59, 21.74], [9.32, 6.0, 21.76], [13.42, -1.06, 21.76], [12.06, 1.21, 21.77], [10.7, 3.58, 21.75], [7.53, 7.24, 12.27], [9.52, 5.1, 12.29], [5.01, -1.39, 12.34], [0.74, 2.98, 12.32], [1.65, 5.82, 12.33], [7.89, -0.76, 12.4], [2.96, 0.84, 12.29], [3.73, 3.68, 12.3], [4.61, 6.48, 12.29], [10.84, -0.02, 12.13], [5.8, 1.52, 12.3], [6.64, 4.36, 12.31], [8.68, 2.21, 12.33], [-1.65, 6.76, 13.49], [0.39, 4.62, 13.49], [1.23, 7.47, 13.52], [2.46, 2.48, 13.45], [3.32, 5.34, 13.49], [9.6, -1.17, 13.44], [4.57, 0.28, 13.49], [5.38, 3.18, 13.48], [6.27, 6.05, 13.46], [12.48, -0.43, 13.4], [7.45, 0.97, 13.48], [8.3, 3.87, 13.48], [10.38, 1.69, 13.41], [7.91, 5.56, 14.68], [9.97, 3.4, 14.68], [0.0, 6.28, 14.68], [12.04, 1.23, 14.62], [2.07, 4.12, 14.68], [2.91, 7.0, 14.69], [3.31, -0.93, 14.66], [4.14, 1.96, 14.68], [4.99, 4.85, 14.69], [11.23, -1.64, 14.64], [6.22, -0.21, 14.69], [7.05, 2.66, 14.68], [9.15, 0.51, 14.65], [9.56, 5.06, 15.93], [11.64, 2.9, 15.9], [1.66, 5.8, 15.94], [2.89, 0.75, 15.9], [3.73, 3.64, 15.92], [4.58, 6.52, 15.92], [4.98, -1.42, 15.94], [5.8, 1.47, 15.93], [6.65, 4.35, 15.92], [12.89, -2.14, 15.91], [7.9, -0.69, 15.93], [8.72, 2.17, 15.91], [10.81, 0.02, 15.88], [8.31, 3.84, 17.16], [10.39, 1.69, 17.15], [0.41, 4.57, 17.17], [12.48, -0.46, 17.15], [2.48, 2.42, 17.15], [3.33, 5.31, 17.17], [9.15, 6.73, 17.16], [4.56, 0.25, 17.17], [5.38, 3.15, 17.16], [6.25, 6.03, 17.16], [6.65, -1.91, 17.2], [7.47, 0.98, 17.16], [9.56, -1.18, 17.16], [10.69, 0.43, 1.6], [9.36, 2.76, 1.55], [8.01, 5.09, 1.52], [6.64, 7.44, 1.54], [2.59, 0.38, 1.58], [1.27, 2.76, 1.59], [-0.08, 5.09, 1.53], [-1.46, 7.41, 1.53], [5.28, 0.39, 1.53], [3.95, 2.74, 1.55], [2.62, 5.11, 1.54], [1.24, 7.44, 1.5], [7.98, 0.42, 1.54], [6.64, 2.75, 1.52], [5.3, 5.11, 1.52], [3.94, 7.46, 1.53], [9.34, -0.38, 3.65], [8.0, 1.97, 3.66], [6.65, 4.3, 3.64], [5.29, 6.64, 3.66], [1.24, -0.39, 3.67], [-0.11, 1.97, 3.68], [-1.46, 4.31, 3.65], [-2.81, 6.63, 3.64], [3.95, -0.4, 3.65], [2.61, 1.96, 3.69], [1.26, 4.31, 3.66], [-0.1, 6.64, 3.64], [6.64, -0.39, 3.64], [5.3, 1.95, 3.65], [3.95, 4.3, 3.66], [2.59, 6.64, 3.65], [8.0, 0.39, 5.81], [6.65, 2.73, 5.81], [5.31, 5.06, 5.83], [3.94, 7.39, 5.79], [10.71, 0.39, 5.78], [9.37, 2.74, 5.8], [8.0, 5.07, 5.82], [6.64, 7.4, 5.81], [2.6, 0.37, 5.8], [1.24, 2.71, 5.82], [-0.11, 5.07, 5.82], [-1.47, 7.4, 5.82], [5.3, 0.38, 5.81], [3.97, 2.71, 5.83], [2.6, 5.07, 5.83], [1.25, 7.4, 5.8], [9.4, -0.44, 7.85], [8.04, 1.98, 7.89], [6.65, 4.27, 7.95], [5.27, 6.61, 7.95], [12.02, -0.4, 7.89], [10.71, 1.9, 7.93], [9.35, 4.3, 7.94], [7.98, 6.62, 7.92], [3.96, -0.43, 7.9], [2.62, 1.9, 7.91], [1.25, 4.25, 7.92], [-0.11, 6.62, 7.92], [6.65, -0.42, 7.89], [5.34, 1.91, 7.95], [3.96, 4.24, 7.94], [2.59, 6.6, 7.95], [6.67, 2.74, 10.13], [5.28, 5.01, 10.1], [3.88, 7.35, 10.11], [9.52, 2.86, 10.13], [7.97, 5.11, 10.09], [6.53, 7.45, 10.05], [2.58, 0.28, 9.97], [1.3, 2.62, 10.0], [-0.03, 5.11, 10.05], [-1.46, 7.36, 10.07], [5.27, 0.28, 10.1], [4.0, 2.59, 10.09], [2.58, 4.97, 10.07], [1.21, 7.34, 10.07], [8.25, 0.48, 10.06]], "top_of_the_easiest_route_A": [[9.99, 3.34, 18.35], [12.06, 1.21, 18.32], [2.09, 4.08, 18.36], [14.12, -0.96, 18.36], [4.12, 1.94, 18.35], [5.0, 4.84, 18.37], [0.02, 6.22, 18.4], [6.19, -0.24, 18.4], [7.04, 2.65, 18.37], [7.91, 5.51, 18.37], [8.33, -2.35, 18.4], [9.15, 0.51, 18.36], [11.24, -1.65, 18.35], [8.7, 2.21, 19.55], [10.82, 0.04, 19.5], [11.66, 2.86, 19.5], [12.87, -2.19, 19.55], [2.87, 0.72, 19.5], [3.78, 3.61, 19.55], [9.57, 5.0, 19.54], [4.91, -1.5, 19.53], [5.77, 1.47, 19.54], [6.65, 4.33, 19.54], [1.76, 5.74, 19.53], [7.88, -0.61, 19.53], [4.61, 6.52, 19.54], [1.18, 5.91, 21.86], [5.34, -1.08, 21.86], [3.97, 1.2, 21.75], [2.53, 3.52, 21.76], [3.86, 5.81, 21.76], [8.02, -1.2, 21.86], [6.76, 1.18, 21.76], [5.32, 3.51, 21.74], [6.6, 5.89, 21.74], [10.68, -1.15, 21.75], [9.41, 1.17, 21.76], [8.02, 3.59, 21.74], [9.32, 6.0, 21.76], [13.42, -1.06, 21.76], [12.06, 1.21, 21.77], [10.7, 3.58, 21.75], [7.52, 7.18, 12.3], [9.52, 5.06, 12.31], [5.02, -1.44, 12.33], [0.74, 2.89, 12.35], [1.63, 5.8, 12.34], [7.89, -0.7, 12.2], [2.98, 0.78, 12.31], [3.71, 3.65, 12.29], [4.59, 6.46, 12.29], [10.85, -0.11, 12.31], [5.78, 1.48, 12.34], [6.63, 4.32, 12.23], [8.66, 2.09, 12.42], [-1.64, 6.72, 13.49], [0.39, 4.57, 13.49], [1.26, 7.47, 13.48], [2.46, 2.43, 13.46], [3.31, 5.31, 13.48], [9.56, -1.22, 13.46], [4.58, 0.24, 13.5], [5.38, 3.15, 13.46], [6.26, 5.99, 13.44], [12.53, -0.48, 13.45], [7.45, 0.94, 13.52], [8.29, 3.82, 13.47], [10.39, 1.63, 13.47], [7.9, 5.51, 14.67], [9.98, 3.36, 14.7], [0.0, 6.24, 14.69], [12.06, 1.19, 14.65], [2.07, 4.09, 14.67], [2.91, 6.99, 14.66], [3.34, -0.96, 14.67], [4.14, 1.93, 14.68], [4.98, 4.82, 14.66], [11.25, -1.69, 14.68], [6.24, -0.24, 14.68], [7.04, 2.65, 14.69], [9.15, 0.46, 14.67], [9.56, 5.04, 15.92], [11.64, 2.88, 15.91], [1.66, 5.78, 15.93], [2.9, 0.72, 15.9], [3.74, 3.62, 15.91], [4.58, 6.5, 15.92], [4.99, -1.44, 15.94], [5.8, 1.45, 15.93], [6.64, 4.33, 15.92], [12.9, -2.17, 15.91], [7.89, -0.72, 15.94], [8.72, 2.16, 15.92], [10.81, -0.01, 15.9], [8.32, 3.83, 17.16], [10.39, 1.68, 17.16], [0.42, 4.57, 17.17], [12.48, -0.48, 17.16], [2.48, 2.42, 17.16], [3.33, 5.3, 17.16], [9.15, 6.72, 17.16], [4.57, 0.24, 17.17], [5.38, 3.14, 17.16], [6.25, 6.02, 17.16], [6.65, -1.92, 17.2], [7.47, 0.97, 17.17], [9.56, -1.19, 17.17], [10.68, 0.45, 1.58], [9.36, 2.79, 1.55], [8.01, 5.11, 1.52], [6.64, 7.46, 1.55], [2.59, 0.4, 1.58], [1.27, 2.79, 1.58], [-0.08, 5.11, 1.53], [-1.46, 7.43, 1.53], [5.28, 0.41, 1.52], [3.95, 2.77, 1.55], [2.61, 5.14, 1.53], [1.24, 7.46, 1.51], [7.97, 0.44, 1.53], [6.64, 2.77, 1.52], [5.3, 5.13, 1.52], [3.93, 7.49, 1.53], [9.33, -0.34, 3.64], [8.0, 2.0, 3.64], [6.64, 4.34, 3.64], [5.28, 6.68, 3.65], [1.23, -0.35, 3.67], [-0.11, 2.01, 3.67], [-1.46, 4.36, 3.65], [-2.82, 6.68, 3.64], [3.95, -0.36, 3.65], [2.61, 2.0, 3.67], [1.26, 4.36, 3.66], [-0.1, 6.68, 3.64], [6.64, -0.35, 3.65], [5.3, 1.98, 3.65], [3.95, 4.34, 3.66], [2.59, 6.69, 3.66], [7.99, 0.44, 5.8], [6.65, 2.79, 5.8], [5.3, 5.11, 5.82], [3.94, 7.47, 5.81], [10.69, 0.44, 5.78], [9.36, 2.81, 5.77], [7.98, 5.13, 5.8], [6.64, 7.46, 5.81], [2.59, 0.43, 5.79], [1.26, 2.8, 5.78], [-0.1, 5.14, 5.8], [-1.48, 7.46, 5.81], [5.29, 0.43, 5.82], [3.97, 2.78, 5.81], [2.6, 5.12, 5.83], [1.24, 7.48, 5.82], [9.31, -0.32, 7.88], [8.01, 2.02, 7.83], [6.64, 4.31, 7.95], [5.29, 6.69, 7.91], [12.01, -0.33, 7.87], [10.74, 2.02, 7.84], [9.34, 4.4, 7.87], [7.97, 6.68, 7.92], [3.91, -0.36, 7.92], [2.62, 1.99, 7.87], [1.25, 4.35, 7.94], [-0.13, 6.7, 7.92], [6.67, -0.29, 7.96], [5.36, 1.98, 7.92], [3.97, 4.33, 7.93], [2.6, 6.68, 7.94], [7.3, 1.61, 10.27], [5.25, 5.17, 10.08], [3.91, 7.49, 10.06], [10.55, 0.5, 10.03], [7.92, 5.18, 10.13], [6.54, 7.52, 10.06], [2.48, 0.41, 9.97], [1.51, 2.82, 10.06], [0.05, 5.32, 10.14], [-1.54, 7.44, 10.06], [5.15, 0.29, 10.12], [4.08, 2.69, 10.06], [2.63, 5.13, 10.06], [1.29, 7.52, 10.06], [9.57, 3.0, 10.07]]}, "run_times": ["search for forms and paths on the learned potential PET-MAD, 15 runs (95 to 187 atoms): 2 to 2,599 s each on 8 vCPUs (AMD EPYC, Intel Xeon).", "search for forms and paths on the learned potential PET-MAD, 2 runs (186 to 188 atoms): 2,668 to 10,512 s each on 16 vCPUs (AMD EPYC).", "force constants on the learned potential PET-MAD, from which DFT's optimiser starts, 10 runs (186 to 187 atoms): 51 to 466 s each on 8 vCPUs (AMD EPYC, Intel Xeon).", "r²SCAN relaxations of forms, paths and saddles in the DFT code, 12 runs (186 to 187 atoms): 19 to 126 s each on one H100.", "r²SCAN single point, with a search for lower electronic states, in the DFT code, 12 runs (186 to 187 atoms): 75 to 102 s each on one H100.", "PBEsol stresses of the perfect crystal, for its lattice, in the DFT code (2 atoms): 13 s on 16 vCPUs (AMD EPYC).", "PBEsol single point, with a search for lower electronic states, in the DFT code, 4 runs (186 to 187 atoms): 43 to 51 s each on one H100.", "RPBE stresses of the perfect crystal, for its lattice, in the DFT code (2 atoms): 13 s on 16 vCPUs (AMD EPYC).", "RPBE single point, with a search for lower electronic states, in the DFT code, 4 runs (186 to 187 atoms): 42 to 52 s each on one H100.", "r²SCAN single point, with a search for lower electronic states, in the DFT code (187 atoms): 119 s on one H200.", "PBEsol single point, with a search for lower electronic states, in the DFT code (187 atoms): 71 s on one H200.", "RPBE single point, with a search for lower electronic states, in the DFT code (187 atoms): 74 s on one H200.", "r²SCAN relaxations of forms, paths and saddles in the DFT code, 8 runs (95 to 96 atoms): 163 to 811 s each on 8 vCPUs (AMD EPYC 9755).", "r²SCAN single point, with a search for lower electronic states, in the DFT code, 8 runs (95 to 96 atoms): 584 to 1,507 s each on 8 vCPUs (AMD EPYC, AMD EPYC 9755).", "PBEsol single point, with a search for lower electronic states, in the DFT code, 5 runs (95 to 96 atoms): 355 to 702 s each on 8 vCPUs (AMD EPYC, AMD EPYC 9755).", "RPBE single point, with a search for lower electronic states, in the DFT code, 5 runs (95 to 96 atoms): 338 to 835 s each on 8 vCPUs (AMD EPYC, AMD EPYC 9755)."]}